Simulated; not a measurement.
{"material": "amorphous La₆₅Si₃₅ oxide", "family": "silicate, aluminate and oxynitride glasses", "design": {"Al": 0, "Mg": 0, "Sr": 0, "La": 65, "Y": 0, "Sc": 0, "Ta": 0, "Ti": 0, "nitrogen": 0}, "nominal_atomic_percent": {"La": 24.3, "Si": 13.08, "O": 62.62}, "method": "One small cell of this glass, which a learned potential quenched from the melt. r²SCAN in the DFT code relaxed the atoms without spin, in a cell whose volume the potential had set, and HSE06 was run on the result. A gap lies between a cell's highest filled and lowest empty levels at Γ, so tail and defect states count. The formation energy is from the elements' crystals and O₂ and N₂ molecules, with no correction. The quench is many orders of magnitude faster than any real melt's, and the glass has no hydrogen or pores, so a deposited film may be denser or lighter. This composition may crystallise or unmix when it is really melted.", "check_against_measurements": "None of these values has been checked against measurements.", "atoms_in_the_cell": {"La": 20, "O": 50, "Si": 10}, "shows_crystalline_order": false, "formation_energy_ev_per_atom": -3.489, "r2scan_gap_ev": 4.367, "hse06_gap_ev": 5.526, "relaxation": {"converged": true, "steps": 6, "energy_change_ev": -0.141, "largest_force_left_ev_per_angstrom": 0.044}, "structure_from_the_learned_potential": {"cubic_cell_side_angstrom": 10.71, "positions_angstrom": {"La": [[10.214, 6.694, 1.455], [2.858, 5.849, 10.016], [1.295, 3.218, 2.676], [6.329, 5.664, 0.89], [0.501, 10.427, 0.478], [3.555, 9.426, 9.35], [8.355, 4.706, 3.934], [2.699, 3.598, 6.17], [9.943, 9.175, 4.089], [5.334, 2.622, 3.054], [4.622, 2.551, 9.91], [8.571, 2.884, 0.302], [10.052, 4.957, 7.478], [0.104, 8.662, 7.626], [7.093, 9.459, 1.126], [8.444, 1.809, 6.463], [6.268, 5.15, 7.558], [2.926, 9.981, 4.564], [4.304, 6.205, 4.035], [6.686, 9.02, 7.038]], "O": [[4.829, 8.522, 0.531], [1.159, 4.677, 0.609], [4.314, 0.664, 8.28], [1.798, 0.649, 2.605], [3.381, 3.643, 3.981], [5.045, 7.566, 8.131], [7.67, 1.863, 8.848], [6.259, 3.13, 0.761], [8.166, 4.181, 6.451], [2.457, 7.339, 8.01], [6.553, 6.676, 5.283], [0.027, 5.103, 3.555], [6.296, 0.662, 6.473], [6.75, 10.055, 9.454], [8.255, 7.504, 7.957], [4.406, 0.39, 2.717], [10.198, 6.796, 9.493], [6.306, 7.772, 2.791], [7.463, 2.431, 4.286], [9.784, 9.053, 1.738], [0.655, 2.151, 0.488], [3.424, 2.482, 1.432], [8.991, 0.311, 10.457], [0.909, 9.585, 5.682], [8.649, 7.049, 3.57], [0.812, 7.502, 3.434], [4.103, 5.646, 6.64], [3.102, 0.224, 0.3], [2.274, 7.99, 0.5], [9.513, 2.655, 2.669], [3.501, 8.339, 2.974], [8.569, 5.008, 1.485], [8.778, 10.4, 7.775], [7.596, 9.046, 4.846], [3.769, 1.27, 5.736], [5.044, 2.959, 7.318], [0.436, 3.393, 6.304], [3.926, 6.241, 1.483], [7.919, 5.305, 9.317], [6.074, 4.831, 3.13], [10.315, 3.596, 9.368], [2.125, 5.759, 5.021], [7.635, 0.811, 2.241], [1.237, 9.846, 9.1], [3.979, 8.227, 5.855], [10.488, 6.713, 5.805], [2.315, 3.505, 9.314], [4.896, 4.901, 9.67], [9.344, 0.721, 4.459], [7.941, 7.483, 0.051]], "Si": [[3.808, 7.19, 7.09], [7.217, 7.628, 4.124], [4.896, 1.359, 6.915], [3.198, 0.878, 1.756], [3.627, 7.885, 1.447], [0.705, 6.282, 4.509], [8.043, 0.287, 9.137], [0.959, 3.412, 10.229], [8.519, 1.554, 3.348], [8.549, 6.823, 9.412]]}}, "structure_relaxed_by_dft": {"cubic_cell_side_angstrom": 10.71, "positions_angstrom": {"La": [[10.189, 6.702, 1.46], [2.87, 5.862, 9.999], [1.287, 3.225, 2.66], [6.341, 5.597, 0.892], [0.489, 10.432, 0.486], [3.553, 9.441, 9.353], [8.359, 4.702, 3.94], [2.711, 3.622, 6.179], [9.942, 9.158, 4.107], [5.324, 2.58, 3.114], [4.609, 2.529, 9.905], [8.59, 2.871, 0.284], [10.079, 4.976, 7.425], [0.13, 8.68, 7.586], [7.111, 9.458, 1.147], [8.473, 1.81, 6.48], [6.289, 5.181, 7.572], [2.964, 9.99, 4.557], [4.315, 6.218, 4.021], [6.643, 9.024, 7.063]], "O": [[4.819, 8.604, 0.555], [1.131, 4.703, 0.598], [4.36, 0.631, 8.205], [1.805, 0.627, 2.578], [3.348, 3.695, 3.975], [4.981, 7.567, 8.174], [7.675, 1.839, 8.852], [6.253, 3.079, 0.764], [8.159, 4.171, 6.475], [2.409, 7.328, 7.972], [6.556, 6.633, 5.277], [0.056, 5.1, 3.584], [6.332, 0.675, 6.428], [6.733, 10.048, 9.449], [8.115, 7.382, 7.963], [4.413, 0.372, 2.657], [10.156, 6.799, 9.469], [6.256, 7.784, 2.847], [7.507, 2.457, 4.286], [9.763, 9.066, 1.763], [0.655, 2.169, 0.45], [3.423, 2.496, 1.474], [8.965, 0.278, 10.474], [0.972, 9.617, 5.678], [8.628, 7.051, 3.538], [0.789, 7.515, 3.4], [4.113, 5.658, 6.65], [3.093, 0.309, 0.237], [2.297, 8.014, 0.488], [9.543, 2.592, 2.642], [3.464, 8.317, 2.982], [8.572, 4.966, 1.51], [8.783, 10.373, 7.795], [7.617, 9.003, 4.904], [3.843, 1.33, 5.663], [5.082, 2.964, 7.324], [0.457, 3.403, 6.282], [3.967, 6.268, 1.459], [7.886, 5.256, 9.385], [6.065, 4.798, 3.14], [10.301, 3.632, 9.352], [2.136, 5.853, 5.065], [7.64, 0.752, 2.303], [1.22, 9.793, 9.133], [4.006, 8.268, 5.891], [10.473, 6.765, 5.772], [2.289, 3.553, 9.282], [4.899, 4.862, 9.681], [9.372, 0.723, 4.494], [7.942, 7.451, 0.077]], "Si": [[3.785, 7.197, 7.093], [7.214, 7.619, 4.139], [4.938, 1.379, 6.874], [3.199, 0.886, 1.733], [3.639, 7.905, 1.445], [0.718, 6.32, 4.499], [8.036, 0.269, 9.146], [0.94, 3.447, 10.209], [8.539, 1.536, 3.372], [8.517, 6.777, 9.424]]}}, "run_times": ["a learned potential's quench at 7 K/ps in LAMMPS, 4 melts to a run, 4 runs (396 to 404 atoms): 2,535 to 3,353 s each on 4 vCPUs (AMD EPYC, Intel Xeon).", "a learned potential's quench of 6 small cells in LAMMPS (83 atoms): 153 s on 4 vCPUs (AMD EPYC).", "r²SCAN relaxation, 6 runs (80 to 83 atoms): 34 to 58 s each on 16 vCPUs (AMD EPYC, Intel Xeon).", "r²SCAN single point, 6 runs (80 to 83 atoms): 6 to 9 s each on 16 vCPUs (AMD EPYC).", "HSE06 single point, 6 runs (80 to 83 atoms): 17 to 57 s each on 16 vCPUs (AMD EPYC, Intel Xeon)."]}